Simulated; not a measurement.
{"formula": "Y4Ti3GeO14", "space_group": "R-3m", "property": "elastic stiffness", "method": {"name": "r²SCAN, from the stresses under strains of about 1% with the atoms relaxed, at 0 K", "program": "dft", "known_error": "In our tests of r²SCAN on semiconductors and insulators without moments, the bulk modulus was typically 6% from the measured one (167 crystals), and the shear modulus 4%, mostly too high (57)."}, "notes": ["The constants are the independent ones, in Voigt's notation, with x along a and y in the plane of a and b.", "The first three moduli are a polycrystal's, as Hill's means of Reuss's and Voigt's bounds, and they give the sound speeds and the Debye temperature. The hydrostatic bulk modulus is a single crystal's, in the limit of zero pressure. The minimum conductivity is Cahill's estimate of what vibrations alone would carry in the same solid fully disordered, at high temperature, and isn't the crystal's.", "An elastically stable crystal can still have unstable vibrations.", "The remaining notes are on the crystal's structure and ground state.", "In a wide-gap oxide of Ti, V, Nb, Ta, Mo or W, the gap in r²SCAN is typically 0 to 15% below the measured edge of absorption, by our tests."], "values": {"bulk_modulus_GPa": 207, "shear_modulus_GPa": 115, "young_modulus_GPa": 290, "poisson_ratio": 0.27, "elastically_stable": true, "elastic_constants_GPa": {"C11": 353, "C12": 128, "C13": 132, "C33": 374, "C44": 116, "C14": -7.6}, "density_g_per_cm3": 5.2, "hydrostatic_bulk_modulus_GPa": 207, "bulk_modulus_bounds_GPa": [207, 207], "shear_modulus_bounds_GPa": [114, 115], "universal_anisotropy_index": 0.02, "bulk_over_shear_modulus": 1.81, "young_moduli_along_x_y_z_GPa": [284, 284, 302], "linear_compressibilities_along_x_y_z_per_TPa": [1.67, 1.67, 1.49], "longitudinal_sound_speed_km_per_s": 8.32, "transverse_sound_speed_km_per_s": 4.69, "mean_sound_speed_km_per_s": 5.22, "debye_temperature_K": 687, "minimum_lattice_thermal_conductivity_W_per_m_K": 1.9}, "structure": {"cell": {"a": 7.116, "c": 17.373}, "sites": [["Y", "3a", 0, 0, 0], ["Y", "9d", 0.5, 0, 0.5], ["Ti", "9e", 0.5, 0, 0], ["Ge", "3b", 0, 0, 0.5], ["O", "6c", 0, 0, 0.1255], ["O", "18h", 0.132, 0.868, 0.4435], ["O", "18h", 0.1362, 0.8638, 0.6949]], "relaxed_in": "r²SCAN", "starting_structure": "a guess, made by putting other elements into another crystal's structure, and relaxing or resizing it with learned potentials"}, "ground_state": {"method": "r²SCAN", "program": "dft", "energy_above_hull_meV_per_atom": 6, "magnetic_order": "none"}, "run_times": {"this_property": ["r²SCAN relaxation in a fixed cell for the elastic constants, 4 runs (22 atoms, 4×4×4 k-mesh, 3 steps): 10 to 16 s each on 16 vCPUs (AMD EPYC), summing to 52 s."]}}